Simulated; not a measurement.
{"material": "P-31m Ta₂N(11-2-1) on Cmcm SnSe(111)", "family": "metals on semiconductors and insulators", "design": {"substrate": "SnSe Cmcm", "film": "Ta2N", "fit": 1}, "method": "One abrupt interface between two stoichiometric slabs in vacuum, at 0 K, with the film strained to the substrate. Indices are on the axes of each space group's standard setting. Each crystal was relaxed beforehand in r²SCAN+rVV10 in VASP. The learned potential PET-MAD ranked its faces and endings, and with D3 chose the arrangement, and but for magnetic metals and some other magnets set the film's thinning and inner displacements and each slab's far face, which DFT holds as they are. r²SCAN+rVV10 in our DFT code (PAW, 480 eV, dipole correction) relaxed up to 6 Å on each side of the interface, and the same atoms of each slab alone, for up to three pairs of endings. The values are those of the pair with the highest work of separation less the cost of its two cuts, which is the potential's less what the bare slabs gain in DFT. Band edges are those of the unstrained bulk crystals in HSE06, plus any spin–orbit shift from r²SCAN in VASP, lined up by the atoms' potentials in each slab's middle, and followed to the interface along any field there.", "check_against_measurements": {"summary": "The barriers were compared with published measurements on 249 pairs, whatever face was measured and with a pair's two barriers related by its measured gap, and were 0.45 eV off for electrons and 0.53 for holes (root mean square), with the largest misses on wide gaps. Their differences between two substrates under one metal beat predicting none, though for electrons only narrowly without the gaps of over 5 eV, but those between two metals on one substrate didn't: they were 0.44 eV off against 0.38, though 70% of those measured at 0.2 eV or more had the right sign. The works were compared with those of 62 pairs, mostly from liquid drops on ceramics or glass and then raised by 28% (the median by which the solid metals' calculated surface energies exceed their liquids' measured surface tensions), and were 0.76 J/m² too high on average, most of all on nitrides, SiC and diamond, and their differences were worse than predicting none (1.04 against 0.54 J/m²). The dipole is unchecked. Where two metals' barriers were calculated to differ by 0.65 eV or more, the measured difference was typically a third of that, so a ranking of metals is the calculation's, and may not hold in real contacts. The 25 electron barriers that were calculated at 0.6 eV or less, with 1.5 eV or more for holes, were 0.5 eV too low on average. About a fifth of the library was added after this comparison: most of its magnets, ordered alloys and semimetals, every crystal of over 24 atoms, and those with Pr, Nd or a noble gas. Eleven electron barriers with those metals, seven of them Cr's, were then 0.77 eV off, or 0.43 without Cr on BN, which was 2.2 eV too low. Three more were stopped unfinished.", "properties": {"electron barrier": {"bar": "missed, with an error in a change of substrate of 0.63 eV, against a bar of 0.40 and 1.31 for predicting no change", "least_change_taken_as_resolved": "0.65 eV"}, "hole barrier": {"bar": "missed, with an error in a change of substrate of 0.80 eV, against a bar of 0.40 and 1.71 for predicting no change", "least_change_taken_as_resolved": "0.8 eV"}}, "failed": {"a barrier's change between two metals on one substrate": "an error of 0.44 eV, against a bar of 0.40 and 0.38 for predicting no change", "work of separation": "an error in a change of 1.04 J/m², against a bar of 0.45 and 0.54 for predicting no change"}}, "warnings": ["Nothing tests whether the two crystals would react, or whether this interface could be grown. Other faces, endings or oxygen contents can give very different values."], "caution": "Some of these results are doubtful; see the notes after them.", "substrate": {"formula": "SnSe", "space_group": "Cmcm", "lattice_lengths_A": [4.255, 11.738, 4.228], "face": "(111)", "cells_in_the_ending": 1, "outer_planes_before_relaxing": "SnSe, SnSe at 0.7 Å, SnSe at 2.9 Å", "hse06_gap_eV": 0.49, "r2scan_rvv10_gap_without_spin_orbit_coupling_eV": 0.32, "spin_orbit_coupling_included": true, "bare_ionisation_energy_eV": 4.61, "bare_electron_affinity_eV": 4.13}, "film": {"formula": "Ta2N", "space_group": "P-31m", "lattice_lengths_A": [5.279, 5.279, 4.923], "face": "(11-2-1)", "cells_in_the_ending": 1, "outer_planes_before_relaxing": "Ta₃N₂, Ta₃ at 0.4 Å, N at 1.3 Å, Ta₃N₂ at 2.4 Å", "note": "The lattice lengths are the unstrained crystal's, and the bare levels the strained film's.", "bare_work_function_eV": 4.37}, "fit": "2 cells of Ta₂N(11-2-1) on 3 of SnSe(111), with [1-21-3] along [11-2], in 109.0 Å² and 186 atoms; the film is strained by +4.6% and +2.0% in the plane and −2.1% along its normal", "values": {"electron_barrier_eV": -0.04, "hole_barrier_eV": 0.53, "work_of_separation_J_per_m2": 2.01, "shortest_distance_across_A": 2.42, "interface_dipole_eV": 0.29}, "standard_errors": {"electron_barrier_eV": 0.2, "hole_barrier_eV": 0.2, "interface_dipole_eV": 0.2}, "definitions": {"electron_barrier_eV": "The substrate's conduction edge less the Fermi level.", "hole_barrier_eV": "The Fermi level less the substrate's valence edge.", "work_of_separation_J_per_m2": "The energy to part the interface into two relaxed slabs, with the film still strained.", "shortest_distance_across_A": "The shortest distance between an atom of the substrate and one of the film.", "interface_dipole_eV": "How far joining raises the film's levels against the substrate's, from where a common vacuum level puts them.", "standard_errors": "Rough allowances for tied endings, a field in a slab, charge in r²SCAN's bands or a semimetal's gap on the k-mesh. They aren't statistical, and leave out the method's own error."}, "search": ["the learned potential PET-MAD, with D3's dispersion, relaxed 32 placings of 2 pairs of endings, and has a work of separation of 2.40 J/m² for this one", "SnSe ends, before relaxing and in one cell of its face, in SnSe, SnSe at 0.7 Å, SnSe at 2.9 Å", "Ta₂N ends, before relaxing and in one cell of its face, in Ta₃N₂, Ta₃ at 0.4 Å, N at 1.3 Å, Ta₃N₂ at 2.4 Å"], "other_endings": ["in the same DFT with Ta₂N ending in N, Ta₃N₂ at 1.1 Å, Ta₃ at 1.3 Å, N at 2.3 Å, which ranks 0.34 J/m² behind: electron barrier 0.10 eV, hole barrier 0.38 eV, dipole +0.01 eV and work of separation 1.70 J/m² (its joined cell's furthest atom, of Sn, moved 2.51 Å; less sure, for charge in r²SCAN's own bands and a rearranged joined cell)"], "bonding": "shortest distance across 2.42 Å (N–Sn, the film's atom first); contacts within 1.17 times their covalent radii and 0.7 Å of both atoms' shortest: N–Sn 0.9 per nm² at 2.42 Å, Ta–Se 15.6 per nm² at 2.62–2.94 Å, Ta–Sn 10.1 per nm² at 2.91–3.24 Å", "structure": {"cell_A": [[4.49, 6.057, 0.0], [-13.507, 6.057, 0.0], [0.0, 0.0, 48.0]], "symbols": "Sn Se Se Sn Sn Se Se Sn Sn Se Se Sn Sn Se Se Sn Sn Se Se Sn Sn Se Se Sn Sn Se Se Sn Sn Se Se Sn Sn Se Se Sn Sn Se Se Sn Sn Se Se Sn Sn Se Se Sn Sn Se Se Sn Sn Se Se Sn Sn Se Se Sn Sn Se Se Sn Sn Se Se Sn Sn Se Se Sn Sn Se Se Sn Sn Se Se Sn Sn Se Se Sn Sn Se Se Sn Sn Se Se Sn Sn Se Se Sn N Ta Ta Ta N N Ta Ta Ta N Ta Ta Ta N N Ta Ta Ta N Ta Ta Ta N N Ta Ta Ta N Ta Ta Ta N N Ta Ta Ta N Ta Ta Ta N N Ta Ta Ta N Ta Ta Ta N N Ta Ta Ta N Ta Ta Ta N N Ta Ta Ta N Ta Ta Ta N N Ta Ta Ta N Ta Ta Ta N N Ta Ta Ta N Ta Ta Ta N N Ta Ta Ta", "substrate_atoms": 96, "positions_from_the_learned_potential_A": [[-2.3, 6.63, 7.25], [-5.47, 6.88, 7.2], [-6.89, 3.26, 7.77], [-5.58, 9.46, 7.88], [-11.32, 6.08, 9.9], [-2.49, 6.29, 10.01], [-5.5, 8.69, 10.59], [-2.38, 9.01, 10.55], [-8.35, 5.31, 12.94], [-11.35, 5.55, 13.0], [-2.35, 7.93, 13.61], [-5.35, 8.17, 13.67], [-6.84, 10.63, 15.84], [-8.33, 4.81, 15.9], [-5.33, 7.19, 16.51], [-2.33, 7.43, 16.57], [-8.31, 3.83, 18.75], [-6.82, 10.12, 18.81], [-2.31, 6.45, 19.42], [-5.31, 6.69, 19.48], [-6.8, 9.14, 21.65], [-3.8, 9.38, 21.72], [-11.29, 5.71, 22.32], [-8.29, 5.94, 22.38], [-3.76, 8.61, 24.42], [-6.9, 8.71, 24.7], [-8.43, 5.08, 25.21], [-11.2, 5.32, 25.1], [-5.2, 5.19, 28.32], [-2.26, 5.76, 29.0], [-5.47, 8.01, 28.59], [-2.86, 8.88, 28.25], [-8.3, 6.63, 7.25], [-11.47, 6.88, 7.2], [-8.39, 9.32, 7.77], [1.93, 3.4, 7.88], [0.67, 6.08, 9.9], [-8.49, 6.29, 10.01], [-11.5, 8.69, 10.59], [-8.38, 9.01, 10.55], [3.65, 5.31, 12.94], [0.65, 5.55, 13.0], [-8.35, 7.93, 13.61], [-11.35, 8.17, 13.67], [0.67, 4.57, 15.84], [-9.84, 10.86, 15.9], [-11.33, 7.19, 16.51], [-8.33, 7.43, 16.57], [-9.82, 9.88, 18.75], [0.69, 4.06, 18.81], [-8.31, 6.45, 19.42], [-11.31, 6.69, 19.48], [0.71, 3.08, 21.65], [-9.8, 9.38, 21.72], [0.71, 5.71, 22.32], [3.71, 5.94, 22.38], [-9.47, 8.54, 25.42], [0.63, 2.59, 24.63], [3.64, 5.15, 25.28], [1.0, 5.16, 25.0], [-11.1, 6.33, 28.46], [-8.25, 5.88, 28.86], [1.24, 3.56, 29.27], [-9.05, 8.84, 28.43], [-0.79, 0.57, 7.25], [0.53, 6.88, 7.2], [-0.89, 3.26, 7.77], [-4.07, 3.4, 7.88], [-5.32, 6.08, 9.9], [3.51, 6.29, 10.01], [-3.99, 2.63, 10.59], [-0.87, 2.95, 10.55], [-2.35, 5.31, 12.94], [-5.35, 5.55, 13.0], [-0.84, 1.88, 13.61], [-3.84, 2.11, 13.67], [-5.33, 4.57, 15.84], [-2.33, 4.81, 15.9], [0.67, 7.19, 16.51], [-0.82, 1.37, 16.57], [-2.31, 3.83, 18.75], [-5.31, 4.06, 18.81], [-0.8, 0.39, 19.42], [0.69, 6.69, 19.48], [-5.29, 3.08, 21.65], [-2.29, 3.32, 21.72], [-5.29, 5.71, 22.32], [-2.29, 5.94, 22.38], [-2.07, 2.42, 24.44], [-5.47, 2.82, 24.59], [-2.59, 4.99, 25.14], [-5.33, 5.59, 25.26], [-1.03, 6.88, 26.47], [3.74, 5.78, 28.91], [-4.07, 2.3, 28.47], [-1.43, 2.7, 28.22], [-2.84, 7.27, 40.8], [2.12, 3.76, 40.06], [1.31, 6.61, 39.85], [-4.01, 3.88, 39.87], [0.14, 4.82, 40.08], [0.89, 1.83, 40.09], [-0.89, 2.94, 39.62], [4.25, 5.96, 39.79], [-1.75, 5.91, 39.77], [-2.91, 2.4, 38.85], [-0.38, 7.93, 37.91], [1.07, 1.88, 37.81], [0.32, 4.88, 37.81], [-9.05, 12.04, 37.68], [-1.55, 6.01, 37.68], [-3.46, 7.09, 37.46], [-2.64, 4.07, 37.49], [-1.88, 1.08, 37.49], [1.42, 3.56, 36.51], [-0.48, 3.06, 35.57], [-1.24, 6.09, 35.55], [-13.25, 6.07, 35.56], [-2.38, 4.17, 35.37], [-1.61, 1.12, 35.37], [-3.51, 2.22, 35.22], [1.74, 5.26, 35.21], [-4.26, 5.27, 35.21], [-0.93, 7.76, 34.28], [-2.82, 7.26, 33.24], [-1.34, 1.21, 33.25], [-2.12, 4.19, 33.27], [2.04, 5.33, 33.09], [-3.99, 5.35, 33.11], [0.88, 3.4, 32.94], [-5.13, 3.41, 33.03], [0.14, 6.43, 32.98], [-1.07, 2.88, 31.95], [-3.05, 2.34, 31.02], [-3.82, 5.23, 31.04], [2.16, 5.4, 31.0], [-4.96, 3.43, 30.95], [0.35, 6.46, 30.84], [-1.41, 7.65, 30.64], [-0.78, 4.59, 30.76], [-0.01, 1.55, 30.7], [-9.59, 10.3, 40.8], [-4.63, 6.79, 40.06], [-5.45, 9.64, 39.85], [-10.76, 6.91, 39.87], [-6.61, 7.85, 40.08], [-5.86, 4.86, 40.09], [-7.65, 5.97, 39.62], [-2.5, 8.99, 39.79], [-8.5, 8.94, 39.77], [-9.67, 5.43, 38.85], [-7.14, 10.96, 37.91], [-5.68, 4.91, 37.81], [-6.43, 7.9, 37.81], [-2.3, 9.02, 37.68], [-8.31, 9.04, 37.68], [-10.22, 10.12, 37.46], [-9.39, 7.09, 37.49], [-8.63, 4.11, 37.49], [-5.34, 6.59, 36.51], [-7.24, 6.09, 35.57], [-8.0, 9.12, 35.55], [-6.49, 3.04, 35.56], [-9.12, 7.21, 35.35], [-8.36, 4.16, 35.37], [-10.26, 5.28, 35.2], [-5.0, 8.3, 35.2], [-11.01, 8.3, 35.2], [-7.68, 10.82, 34.27], [-9.56, 10.31, 33.23], [-8.05, 4.28, 33.27], [-8.82, 7.29, 33.23], [-4.69, 8.38, 33.07], [-10.71, 8.38, 33.08], [-5.87, 6.47, 32.85], [-11.86, 6.45, 32.96], [-6.59, 9.49, 32.99], [-7.76, 5.98, 31.89], [-9.72, 5.44, 31.1], [-10.6, 8.39, 30.97], [-4.48, 8.56, 30.98], [-11.67, 6.48, 30.79], [-6.36, 9.63, 30.88], [-8.19, 10.62, 30.69], [-7.32, 7.69, 30.57], [-6.76, 4.52, 30.67]], "relaxed_positions_A": [[-2.3, 6.63, 7.25], [-5.47, 6.88, 7.2], [-6.89, 3.26, 7.77], [-5.58, 9.46, 7.88], [-11.32, 6.08, 9.9], [-2.49, 6.29, 10.01], [-5.5, 8.69, 10.59], [-2.38, 9.01, 10.55], [-8.35, 5.31, 12.94], [-11.35, 5.55, 13.0], [-2.35, 7.93, 13.61], [-5.35, 8.17, 13.67], [-6.84, 10.63, 15.84], [-8.33, 4.81, 15.9], [-5.33, 7.19, 16.51], [-2.33, 7.43, 16.57], [-8.31, 3.83, 18.75], [-6.82, 10.12, 18.81], [-2.31, 6.45, 19.42], [-5.31, 6.69, 19.48], [-6.8, 9.14, 21.65], [-3.8, 9.38, 21.72], [-11.29, 5.71, 22.32], [-8.29, 5.94, 22.38], [-3.75, 8.6, 24.48], [-6.85, 8.71, 24.66], [-8.37, 5.1, 25.19], [-11.14, 5.31, 25.12], [-5.17, 5.12, 28.29], [-2.25, 5.78, 28.96], [-5.55, 7.93, 28.55], [-2.89, 8.9, 28.29], [-8.3, 6.63, 7.25], [-11.47, 6.88, 7.2], [-8.39, 9.32, 7.77], [1.93, 3.4, 7.88], [0.67, 6.08, 9.9], [-8.49, 6.29, 10.01], [-11.5, 8.69, 10.59], [-8.38, 9.01, 10.55], [3.65, 5.31, 12.94], [0.65, 5.55, 13.0], [-8.35, 7.93, 13.61], [-11.35, 8.17, 13.67], [0.67, 4.57, 15.84], [-9.84, 10.86, 15.9], [-11.33, 7.19, 16.51], [-8.33, 7.43, 16.57], [-9.82, 9.88, 18.75], [0.69, 4.06, 18.81], [-8.31, 6.45, 19.42], [-11.31, 6.69, 19.48], [0.71, 3.08, 21.65], [-9.8, 9.38, 21.72], [0.71, 5.71, 22.32], [3.71, 5.94, 22.38], [-9.45, 8.51, 25.46], [0.65, 2.57, 24.62], [3.68, 5.13, 25.24], [1.03, 5.14, 25.04], [-11.18, 6.19, 28.42], [-8.38, 5.85, 28.9], [1.25, 3.53, 29.28], [-9.04, 8.82, 28.47], [-0.79, 0.57, 7.25], [0.53, 6.88, 7.2], [-0.89, 3.26, 7.77], [-4.07, 3.4, 7.88], [-5.32, 6.08, 9.9], [3.51, 6.29, 10.01], [-3.99, 2.63, 10.59], [-0.87, 2.95, 10.55], [-2.35, 5.31, 12.94], [-5.35, 5.55, 13.0], [-0.84, 1.88, 13.61], [-3.84, 2.11, 13.67], [-5.33, 4.57, 15.84], [-2.33, 4.81, 15.9], [0.67, 7.19, 16.51], [-0.82, 1.37, 16.57], [-2.31, 3.83, 18.75], [-5.31, 4.06, 18.81], [-0.8, 0.39, 19.42], [0.69, 6.69, 19.48], [-5.29, 3.08, 21.65], [-2.29, 3.32, 21.72], [-5.29, 5.71, 22.32], [-2.29, 5.94, 22.38], [-2.04, 2.39, 24.44], [-5.41, 2.86, 24.55], [-2.52, 4.96, 25.12], [-5.27, 5.54, 25.33], [-1.05, 6.96, 26.45], [3.7, 5.82, 28.92], [-4.09, 2.28, 28.47], [-1.47, 2.78, 28.28], [-2.8, 7.27, 40.81], [2.16, 3.76, 40.07], [1.35, 6.61, 39.86], [-3.97, 3.88, 39.88], [0.18, 4.81, 40.09], [0.93, 1.83, 40.1], [-0.85, 2.94, 39.63], [4.29, 5.95, 39.8], [-1.71, 5.91, 39.78], [-2.87, 2.4, 38.86], [-0.34, 7.93, 37.92], [1.11, 1.88, 37.82], [0.36, 4.87, 37.82], [-9.01, 12.04, 37.69], [-1.51, 6.0, 37.69], [-3.42, 7.09, 37.47], [-2.6, 4.06, 37.5], [-1.84, 1.08, 37.5], [1.46, 3.56, 36.52], [-0.44, 3.06, 35.58], [-1.2, 6.09, 35.56], [-13.21, 6.07, 35.57], [-2.34, 4.17, 35.37], [-1.58, 1.11, 35.36], [-3.47, 2.23, 35.22], [1.78, 5.25, 35.22], [-4.23, 5.27, 35.22], [-0.91, 7.77, 34.28], [-2.82, 7.25, 33.29], [-1.33, 1.19, 33.25], [-2.09, 4.22, 33.28], [2.04, 5.32, 33.08], [-3.98, 5.35, 33.1], [0.89, 3.4, 32.95], [-5.12, 3.41, 33.02], [0.13, 6.42, 32.98], [-1.11, 2.87, 31.96], [-3.07, 2.35, 31.07], [-3.79, 5.24, 31.03], [2.15, 5.39, 31.0], [-4.95, 3.45, 30.96], [0.37, 6.45, 30.85], [-1.41, 7.63, 30.67], [-0.76, 4.59, 30.75], [-0.01, 1.56, 30.7], [-9.55, 10.3, 40.81], [-4.59, 6.79, 40.07], [-5.41, 9.63, 39.86], [-10.72, 6.91, 39.88], [-6.57, 7.84, 40.09], [-5.82, 4.86, 40.1], [-7.61, 5.97, 39.63], [-2.46, 8.98, 39.8], [-8.46, 8.94, 39.78], [-9.63, 5.43, 38.86], [-7.1, 10.96, 37.92], [-5.64, 4.91, 37.82], [-6.39, 7.9, 37.82], [-2.26, 9.01, 37.69], [-8.27, 9.03, 37.69], [-10.18, 10.12, 37.47], [-9.35, 7.09, 37.5], [-8.59, 4.11, 37.5], [-5.29, 6.59, 36.52], [-7.2, 6.08, 35.58], [-7.96, 9.12, 35.56], [-6.45, 3.04, 35.57], [-9.1, 7.2, 35.35], [-8.34, 4.15, 35.37], [-10.23, 5.27, 35.21], [-4.98, 8.29, 35.21], [-10.98, 8.29, 35.21], [-7.66, 10.81, 34.26], [-9.56, 10.29, 33.27], [-8.02, 4.23, 33.28], [-8.79, 7.31, 33.25], [-4.7, 8.36, 33.06], [-10.7, 8.37, 33.08], [-5.87, 6.45, 32.86], [-11.87, 6.45, 32.95], [-6.6, 9.48, 32.99], [-7.78, 5.94, 31.91], [-9.74, 5.41, 31.2], [-10.6, 8.4, 30.98], [-4.5, 8.53, 30.97], [-11.64, 6.48, 30.79], [-6.37, 9.58, 30.89], [-8.19, 10.61, 30.69], [-7.34, 7.65, 30.6], [-6.74, 4.52, 30.66]], "largest_force_eV_per_A": 0.055}, "notes_on_the_results": {"known_limit": "The crystals have begun to react or mix, which the values include, where atoms have lost at least half of their shortest bonds to their own crystal and are bonded to the other: 2 Se of SnSe (from Sn to Ta) and 1 Sn of SnSe (from Se to N). Against measurements of liquid metals on crystals with a gap, this method's works of separation did worse than predicting no change. They are those of ideal, clean faces, and can be many times the measured ones, above all on diamond, SiC and nitrides. Our DFT code often warns that a k-mesh, which is shifted off Γ, lacks the crystal's symmetry. For 107 bulk crystals with that warning, the HSE06 gaps were within 0.1 eV of VASP's. Its effect on the slabs is untested.", "warnings": ["The Fermi level has reached r²SCAN's own conduction band, whose carriers hold it back, so the barriers are less sure. The edges are read just behind the relaxed atoms.", "A negative barrier's size isn't reliable, since the edges were corrected after the charge had settled, and the k-mesh misses the band's extremum. It means that there is little or no barrier, and that the other is about the gap.", "The joined cell has rearranged, moving an atom of Sn in SnSe by 3.1 Å, and another search could end elsewhere."]}, "run_times": ["structure search with the learned potential PET-MAD and D3 (186 atoms): 337 s on 16 vCPUs (Intel Xeon).", "r²SCAN+rVV10 potentials and edges of a bulk crystal in our DFT code (4 atoms): 6 s on 16 vCPUs (AMD EPYC).", "HSE06 band edges of a bulk crystal in our DFT code (4 atoms): 9 s on 16 vCPUs (AMD EPYC).", "r²SCAN+rVV10 relaxation of a slab in our DFT code, 6 runs (90 to 186 atoms): 119 to 2,019 s each on 16 vCPUs (AMD EPYC, Intel Xeon).", "r²SCAN+rVV10 single point of a slab in our DFT code, 5 runs (90 to 186 atoms): 44 to 527 s each on 16 vCPUs (AMD EPYC, Intel Xeon)."]}